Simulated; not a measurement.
{"reaction": "SiH2I2 + CH3CH(CH3)OH → SiH2IOCH(CH3)2 + HI", "what": "Protolysis in the gas: the CH3CH(CH3)O of CH3CH(CH3)OH takes the place of I on Si, and that leaves with its H.", "about": "One reaction of two uncharged molecules in the gas. The first is a precursor for atomic layer or chemical vapour deposition, a fragment of one or the product of its earlier exchanges, and the other a co-reactant, etchant, by-product or radical that it may meet. Such reactions run where doses overlap, and are only analogues of those on a surface. The reaction was listed by rule, so the same pair may react faster in another way, and its molecules may never have been made. Each is taken as a monomer, though some, such as BH3 and many of Al's, dimerise. Formulas show which atoms are joined, and no multiple bonds.", "method": {"program": "PySCF 2.15.1, in Gaussian basis sets with density fitting. Elements beyond Kr have scalar-relativistic core potentials, and lighter ones no relativity.", "search": "The learned potential OrbMol-v2 searched each molecule's shapes, conformers and spins. It sought the path from random guesses with the bonds half made, and by drawing the free molecules together, and followed each saddle down on both sides. Isomers of one complex are taken to interconvert freely.", "structures": "The lowest few forms of each molecule and the lowest path's saddles were relaxed in ωB97X-D3(BJ), in def2-TZVP with def2-SVP on C and H. So were that path's intermediates, and the reactants' complex and the deepest one where the potential binds them by over 34 kJ/mol, in one whole spin. That functional also gave the harmonic vibrations (by finite differences), the dipoles, the Mayer bond orders and the Hirshfeld charges, whose free atoms are spherical, spin-restricted Hartree–Fock ones.", "energies": "Single points on those structures in def2-TZVPD, with no counterpoise correction. ωB97M-V is the main method, and each molecule has the spin that is lowest in it. Open shells are unrestricted, and so is a singlet saddle, pair's complex or molecule with a partly filled d shell, where ωB97X-D3(BJ) finds that lower. Those states were tested for stability only in that functional, from which the others start. The d⁰ molecules of Cr, Ru and Os were tested too, unless a doubt says otherwise, but are taken as open shells only where all four functionals prefer that by 8 kJ/mol or more, since exact exchange favours it. Other singlet molecules are restricted and untested. r²SCAN has no exact exchange, and usually puts barriers too low. Spin–orbit coupling is left out, but for the levels of free O, OH and halogen atoms, which are from separate first-order PBE0 runs in our DFT code.", "CCSD(T)": "On restricted Hartree–Fock orbitals with a frozen core, in def2-TZVPP, plus MP2's change on going to def2-QZVPP. It isn't extrapolated to a complete basis. Transition metals' outer s and p shells, and the d shells of Ga to Br and In to I, are correlated in these valence bases with no counterpoise correction, which overbinds their saddles and complexes (by up to 26 kJ/mol, or 39%, in a few tests in MP2).", "thermal_terms": "Ideal gases at 1 bar, of rigid rotors with unscaled harmonic vibrations, each in one conformer. The entropy of modes under about 100 cm⁻¹ is damped by Grimme's formula. All the methods share these terms.", "rates": "Transition-state theory from the free reactants over each saddle, with Eckart's tunnelling. That is in series with their meeting, as hard spheres 5 Å across, and with the products' parting, by detailed balance with such a meeting (or for a single product, with its falling apart at kT/h). They're forward rates, in the limit of high pressure, with any complex in a steady state. An error of 10 kJ/mol changes one eightfold at 300 °C. The shared entropies' error can be tenfold too, and isn't in the spread."}, "known_errors": ["Against measurements on small molecules, ωB97M-V missed three of our five marks. Its reaction enthalpies are off by 7 kJ/mol on average (8%) in 27 cases with no transition metal, which passed, and by 20 (24%) in 14 with one, which missed. Its 16 rates of abstraction are off threefold on average, which passed. Its 12 other rates are off twentyfold, and their changes between like cases by 106%, which missed. The worst are its only two of transition metals: Ti(NMe2)4 with NH3 is ten million times too slow, for no known reason, and Fe(CO)4 with H2, which changes spin, 20,000 times too fast. Its 20 activation energies are off by 7 kJ/mol (42%), which missed. In that order CCSD(T), which lacks that Ti case, is off by 6%, 16%, elevenfold, eightfold and 21%. Four more cases have no calculated rate. Nearly all the rates are of silanes and germanes, and none is of Mo, W, Ru, Rh or Ir, nor of an exchange between centres, a silylation, an addition to an oxo or a transfer of O.", "In 47 random cases with a rate, most of them small, a separate search from other random starts gave one over ten times higher in 1 (2%), by 300,000 times, and over ten times lower in 2.", "DFT refines only the potential's lowest saddle for a stage, unless that fails. "], "molecules": {"SiH2I2": {"spin": "singlet", "reacting_bonds": ["Si–I 2.41 Å, order 1.18"], "charges_e": ["Si +0.24"], "dipole_D": 0.84, "symmetry_number": 2}, "CH3CH(CH3)OH": {"spin": "singlet", "reacting_bonds": ["H–O 0.96 Å, order 0.98"], "dipole_D": 1.7, "symmetry_number": 1}, "SiH2IOCH(CH3)2": {"spin": "singlet", "reacting_bonds": ["Si–O 1.63 Å, order 1.21"], "charges_e": ["Si +0.36"], "dipole_D": 1.87, "symmetry_number": 1}, "HI": {"spin": "singlet", "reacting_bonds": ["H–I 1.61 Å, order 0.99"], "dipole_D": 0.51, "symmetry_number": 1}}, "reaction_enthalpy_at_298_K_kJ_mol": {"ωB97M-V": -32.5, "PW6B95-D3(BJ)": -26.3, "PBE0-D3(BJ)": -19.8, "r²SCAN-D4": -29.2, "CCSD(T)": -31.4, "range": "12.7 kJ/mol, 46% of their mean size", "signs": "agree"}, "of_which_zero_point_kJ_mol": -11.0, "reaction_entropy_at_298_K_J_mol_K": -23.3, "ωB97M-V_reaction_free_energy_at_1_bar_kJ_mol": {"100 °C": -23.3, "200 °C": -20.3, "300 °C": -17.3, "400 °C": -14.3}, "paths": [{"whole_spin": "singlet", "tries": 176, "path": "The lowest found. A lower one may exist.", "stages": [{"saddle_between": "the reactants' complex and the products' complex, by descents in DFT", "imaginary_mode_cm-1": "27i", "enthalpy_over_the_free_reactants_at_298_K_kJ_mol": {"ωB97M-V": 11.0, "PW6B95-D3(BJ)": 14.1, "PBE0-D3(BJ)": 9.7, "r²SCAN-D4": 8.2, "CCSD(T)": 15.2, "range": "7.0 kJ/mol, 60% of their mean size", "signs": "agree"}, "of_which_zero_point_kJ_mol": 4.0, "entropy_at_298_K_J_mol_K": -186.5, "parting": ["Si–I 2.93 Å, order 0.53", "H–O 1.02 Å, order 0.73"], "forming": ["Si–O 1.78 Å, order 0.77", "H–I 2.19 Å, order 0.29"], "charge_on_the_first_reactants_atoms_e": -0.3, "structure_Å": "I 0.00 0.00 0.00; Si 0.21 -0.66 -2.85; H -0.98 0.19 -2.97; H 0.21 -2.03 -2.35; I 0.73 -1.05 -5.25; C 3.40 -1.43 -2.27; H 4.45 -1.67 -2.50; H 3.26 -1.47 -1.18; H 2.76 -2.19 -2.75; C 3.08 -0.05 -2.81; H 3.11 -0.03 -3.90; C 3.93 1.07 -2.23; H 3.61 2.05 -2.62; H 4.98 0.91 -2.51; H 3.86 1.09 -1.13; O 1.66 0.30 -2.49; H 1.52 0.50 -1.50"}]}], "rates": {"°C": [100, 200, 300, 400], "log10_rate_constant_cm3_per_molecule_and_s": {"ωB97M-V": [-17.8, -17.3, -17.0, -16.8], "PW6B95-D3(BJ)": [-18.2, -17.7, -17.3, -17.0], "PBE0-D3(BJ)": [-17.6, -17.2, -16.9, -16.7], "r²SCAN-D4": [-17.4, -17.0, -16.8, -16.6], "CCSD(T)": [-18.4, -17.8, -17.4, -17.1], "range": [1.0, 0.8, 0.6, 0.5]}, "ωB97M-V_log10_chance_per_collision": [-8.3, -7.9, -7.6, -7.4], "ωB97M-V_limited_at_300_°C_by": "a saddle", "ωB97M-V_tunnelling_factor_at_the_highest_saddle": [1.0, 1.0, 1.0, 1.0]}, "run_times": ["search over shapes, conformers and spins, with the learned potential OrbMol-v2, 4 runs (2 to 15 atoms): 7 to 42 s each on 4 vCPUs (AMD EPYC, Intel Xeon).", "ωB97X-D3(BJ) relaxations and vibrations, and single points in four functionals, in PySCF, 3 runs (2 to 12 atoms): 11 to 201 s each on 4 vCPUs (AMD EPYC).", "ωB97X-D3(BJ) relaxations and vibrations, and single points in four functionals, in PySCF (15 atoms): 501 s on 8 vCPUs (Intel Xeon).", "search for a reaction's path, with the learned potential OrbMol-v2, 2 runs (17 atoms): 388 to 595 s each on 16 vCPUs (AMD EPYC).", "ωB97X-D3(BJ) saddle search and vibrations, and single points in four functionals, in PySCF (17 atoms): 2,543 s on 8 vCPUs (Intel Xeon).", "CCSD(T) in a triple-zeta basis, and MP2 in that and a quadruple-zeta one, in PySCF (17 atoms): 3,244 s on 32 vCPUs (Intel Xeon).", "CCSD(T) in a triple-zeta basis, and MP2 in that and a quadruple-zeta one, in PySCF, 2 runs (5 to 12 atoms): 122 to 253 s each on 8 vCPUs (AMD EPYC, Intel Xeon).", "CCSD(T) in a triple-zeta basis, and MP2 in that and a quadruple-zeta one, in PySCF (15 atoms): 1,357 s on 16 vCPUs (Intel Xeon).", "CCSD(T) in a triple-zeta basis, and MP2 in that and a quadruple-zeta one, in PySCF (2 atoms): 5 s on 4 vCPUs (AMD EPYC)."]}